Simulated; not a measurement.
{"formula": "RbAuPaSe3", "space_group": "Cmcm", "property": "Bader charges", "method": {"name": "r²SCAN+rVV10, with Bader's analysis of the density", "program": "our DFT code", "known_error": "In our tests on over 100 crystals, our DFT code's and VASP's mean charges of an element differed by 0.01 e in the median, and by about 0.3 e at most, in perchlorates, where our DFT code's match a calculation with all the electrons."}, "notes": ["Sites are numbered by element in the order of the structure's list, and are given only where an element's atoms differ by 0.05 e or more.", "A Bader charge is not an oxidation state: in a salt it's usually smaller, and in an alloy it also counts how the atoms share the space.", "Our own script averages the atoms' charges, and gives any maximum of the density on a bond between two like atoms of a non-metal or metalloid to those atoms.", "The values leave out spin–orbit coupling.", "The remaining notes are on the crystal's structure and ground state.", "Few compounds of Pa have been made, so a missing competing phase is likelier than usual.", "A partly filled 5f shell has several states in r²SCAN, and a calculation can end in one that is up to 0.1 eV per atom above the lowest, with another gap and another ranking of the magnetic orders.", "r²SCAN puts the filled 5f levels of protactinium too high and the empty ones too low, so the real gap may be much wider than r²SCAN's.", "With spin–orbit coupling a gap in r²SCAN+rVV10 is usually too narrow, so it needn't be nearer the real one than the gap without.", "r²SCAN+rVV10 can choose the wrong magnetic order, or give one to a crystal that really has none."], "caution": "The crystal's structure or ground state is in some doubt; see the notes after the results.", "structure": {"cell": {"a": 4.225, "b": 14.919, "c": 10.817}, "sites": [["Rb", "4c", 0, 0.2516, 0.25], ["Au", "4c", 0, 0.5435, 0.25], ["Pa", "4a", 0, 0, 0], ["Se", "4c", 0, 0.9323, 0.25], ["Se", "8f", 0, 0.3705, 0.544]], "relaxed_in": "r²SCAN+rVV10", "starting_structure": "a guess, made by putting other elements into another crystal's structure, and relaxing or resizing it with learned potentials"}, "values": {"mean_charges_e": {"Rb": 0.81, "Au": -0.19, "Pa": 2.08, "Se": -0.9}, "charges_of_unlike_sites_e": {"Se1": -0.85, "Se2": -0.93}, "mean_basin_volumes_Å3": {"Rb": 27.2, "Au": 24.0, "Pa": 20.9, "Se": 32.8}}, "ground_state": {"method": "r²SCAN+rVV10", "program": "our DFT code", "energy_above_hull_meV_per_atom": 48, "magnetic_order": "antiferromagnetic"}, "notes_on_the_results": {"notes": ["The remaining notes are on the crystal's structure and ground state.", "The ground state's moments on protactinium are the spins alone, without the orbital moments that spin–orbit coupling brings. The real moments on protactinium, and their order, may be quite different, or they may vanish.", "The ground state's band edges weren't searched for again with spin–orbit coupling, so its gap with that may be too wide."]}, "run_times": {"this_property": ["Our DFT code, r²SCAN+rVV10 single point with Bader charges (24 atoms, 60 k-points, spin-polarised): 21 min on 16 vCPUs (Intel Xeon)."]}}